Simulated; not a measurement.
{"formula": "Y4Hf3O12", "space_group": "P-1", "property": "orbital make-up of the electronic states", "method": {"name": "r²SCAN, with Löwdin's projections of the states", "program": "our DFT code", "known_error": "In our tests on 61 crystals, our DFT code and VASP agreed within 0.05 eV on a centre and 1 point on a share nine times in ten, but another choice of orbitals often changes a share by 10 to 60% of itself, and typically moves a centre by 0.1 eV, or by 0.3 for an early metal's d and 0.7 for a metal's p."}, "notes": ["Our DFT code projects the states on free atoms' orbitals, made orthogonal by Löwdin's method, and our own script averages over energy, so counts and shares are approximate.", "A shell's centre is the mean energy of the middle 80% of its filled states, over all its element's atoms, and its marks are the means around their 10% and 90% points. Its count includes its share of the bonds, so a formally empty shell has one too.", "What a shell has below the lowest energy that is counted, as in the 2s bands of N, O and F, is left out, so its count can be short.", "Energies are from the valence-band top, and states are counted down to −12 eV. A shell may have gaps between its marks, so its centre is a mean and needn't be a level. Weight in a distant band can pull a mark far out, and the centre too.", "The shares of the highest filled and the lowest empty state are means over any states that are degenerate with them. Those within 0.3 eV can differ, since a flatter band nearby can outweigh that state.", "The rest of the states lies in shells that aren't named, such as most elements' outer s, or in no orbital, as between the atoms. Most metals' empty p shells aren't projected on, so their neighbours' counts and shares take in part of that weight.", "The d shell of Y is wide enough to take in part of the neighbours' states, so its weight in the filled states can be too high.", "These states are calculated without spin–orbit coupling, which would split Hf 5d.", "The remaining notes are on the crystal's structure and ground state.", "The gap in r²SCAN is typically 20 to 30% too narrow, by our tests."], "caution": "The crystal's structure or ground state is in some doubt; see the notes after the results.", "structure": {"cell": {"a": 6.336, "b": 6.432, "c": 12.714, "alpha": 99.26, "beta": 99.21, "gamma": 99.31}, "sites": [["Y", "2i", 0.1139, 0.1332, 0.4016], ["Y", "2i", 0.1909, 0.3888, 0.6822], ["Y", "2i", 0.2045, 0.3902, 0.1815], ["Y", "2i", 0.358, 0.6951, 0.9483], ["Hf", "2i", 0.1073, 0.1426, 0.9055], ["Hf", "2i", 0.3525, 0.6708, 0.4476], ["Hf", "2i", 0.4911, 0.9929, 0.7467], ["O", "2i", 0.0647, 0.8337, 0.9622], ["O", "2i", 0.0698, 0.4129, 0.8426], ["O", "2i", 0.0916, 0.8182, 0.4615], ["O", "2i", 0.0952, 0.4338, 0.343], ["O", "2i", 0.1796, 0.0545, 0.7165], ["O", "2i", 0.1851, 0.0328, 0.2039], ["O", "2i", 0.3132, 0.402, 0.028], ["O", "2i", 0.3287, 0.423, 0.534], ["O", "2i", 0.4223, 0.076, 0.9046], ["O", "2i", 0.4263, 0.7005, 0.2944], ["O", "2i", 0.4273, 0.6835, 0.7783], ["O", "2i", 0.476, 0.1161, 0.4106]], "relaxed_in": "r²SCAN", "starting_structure": "a guess, made by putting other elements into another crystal's structure, and relaxing or resizing it with learned potentials"}, "values": {"filled_shells": {"Y 4d": {"electrons_per_atom": 1.2, "centre_eV": -2.37, "lower_mark_eV": -3.6, "upper_mark_eV": -0.8}, "Hf 5d": {"electrons_per_atom": 1.7, "centre_eV": -2.84, "lower_mark_eV": -3.7, "upper_mark_eV": -1.3}, "O 2p": {"electrons_per_atom": 4.9, "centre_eV": -1.79, "lower_mark_eV": -3.5, "upper_mark_eV": -0.3}}, "shares_within_0.3_eV_of_the_valence_band_top_percent": {"O 2p": 94, "Y 4d": 2, "Hf 5d": 1, "the rest": 3}, "shares_within_0.3_eV_of_the_conduction_band_bottom_percent": {"Hf 5d": 51, "Y 4d": 27, "O 2p": 10, "the rest": 11}, "shares_of_the_highest_filled_state_percent": {"O 2p": 96, "Y 4d": 1, "Hf 5d": 1, "the rest": 2}, "shares_of_the_lowest_empty_state_percent": {"Hf 5d": 41, "Y 4d": 15, "O 2p": 10, "the rest": 35}}, "ground_state": {"method": "r²SCAN", "program": "our DFT code", "energy_above_hull_meV_per_atom": 10, "magnetic_order": "none"}, "notes_on_the_results": {"notes": ["The remaining notes are on the crystal's structure and ground state.", "The crystal lies 10 meV per atom above another structure of this formula, one from our own calculations in space group P-1 too but with its atoms arranged differently."]}, "run_times": {"this_property": ["Our DFT code, r²SCAN single point with density of states (38 atoms, 48 k-points, 405-point k-mesh for the density of states): 2.9 min on 16 vCPUs (AMD EPYC)."]}}